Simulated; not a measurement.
{"property": "how strain changes a point defect's energies", "host": "α-Al2O3", "formula": "Al2O3", "defect": "Ca on a site of Al paired with La on a site of Al", "symbol": "Ca_Al–La_Al", "method": "Plane-wave PAW DFT, in a supercell of 190 sites with one k-point away from Γ, Gaussian smearing of 0.01 eV and no symmetry, at 0 K and without vibrations, dispersion or spin–orbit coupling. Each charge starts from its own lowest site, structure and spin, which a search of many sites, rebonded shapes and random moves had found in r²SCAN and HSE06, without strain and with an older build. HSE06 relaxed the atoms to 0.005 eV/Å without strain, and to 0.01 at each strain of the series. DD-r²SCAN and r²SCAN each moved the atoms again, without strain. Each method has its own lattice and elastic constants, and its cutoff's middle is 510 eV in HSE06, 570 eV in DD-r²SCAN and 570 eV in r²SCAN. DD-r²SCAN is a dielectric-dependent global hybrid on r²SCAN, whose 32.2% of exact exchange is the inverse of r²SCAN's optical permittivity. G₀W₀ gives only the slope of the host's gap, on r²SCAN's orbitals and lattice and among 4×4×4 k-points. Each relaxed cell was searched for lower electronic states, with an open shell's net spin held. A strained one starts from the unstrained structure and magnetic order, so another form may come lower under strain. Dipoles come from the stress less the perfect supercell's, averaged over the defect's own symmetry. Charged formation energies have Kumagai and Oba's correction, with r²SCAN's static permittivity and its slope in the strain. Their dipoles take the band edge's own slope, in place of the program's estimated offset.", "known_error": "Against measurements, and as a share of their mean size, HSE06 missed the volumes of 12 dopants in Si, Ge, GaAs and diamond by 20% on average, the pressure shifts of 16 levels in Si, Ge, GaAs and InP by 19%, and the traceless dipoles of 6 defects in Si and diamond by 26%, with every clear sign right. Most of those levels' shifts are largely the band's own. No other host was checked, and so no oxide or nitride.", "definitions": "Strain and stress are positive in tension. The conventional cell's a lies along x and its b in the plane of x and y, and tensors are listed as xx, yy, zz, yz, xz and xy. The elastic dipole is minus the formation energy's slope in the strain, with the atoms' chemical potentials fixed. The relaxation volume is that energy's slope in the pressure, where 1 Å³ is 6.24 meV/GPa. It's the crystal's change of volume at a fixed number of sites. An atom's listed neighbours are only its nearest, and may leave out bonds that are over about a tenth longer. A charged defect's values depend on where its electrons go, and have the Fermi level tied to the valence band's top unless they name the conduction band. Where a strain splits either edge, dipoles and slopes take its mean, while the series takes the highest valence state and the lowest conduction one. Under biaxial strain the crystal is a film on the named plane with a free face, and under uniaxial stress a bar along the named direction with free sides, both by linear elasticity. Slopes are for the printed orientation under each equivalent plane or direction. The series takes at each sign the one that lowers the energy most, as if the defect could turn. Each charge is oriented and turned by itself, so the difference of two charges' printed slopes needn't be a level's. The values hold only for the printed form and its copies under the host's symmetry. Any form on an unlike site or along an unlike bond wasn't strained, though it can lie close in energy and have slopes of the other sign.", "notes": ["By the search it can also take the charge +1 and +2, at which it wasn't strained.", "All the methods share a supercell and k-point that needn't have the host's symmetry. Where an unpaired electron has nearly equal orbitals to choose from, that can pick one or turn the dipole."], "host_crystal": {"space_group": "R-3c", "a_b_c_Å": {"HSE06": [4.753, 4.753, 12.98], "DD-r²SCAN": [4.719, 4.719, 12.89], "r²SCAN": [4.759, 4.759, 12.996]}, "volume_per_atom_Å3": {"HSE06": 8.46, "DD-r²SCAN": 8.29, "r²SCAN": 8.5}, "bulk_modulus_GPa": {"HSE06": 258, "DD-r²SCAN": 277, "r²SCAN": 255}, "elastic_constants_in_HSE06_GPa": {"C11": 500, "C12": 166, "C13": 121, "C14": 21, "C24": -21, "C33": 503, "C44": 150, "C56": 21, "C66": 167}, "band_gap_eV": {"HSE06": 8.17, "DD-r²SCAN": 10.51, "r²SCAN": 7.15}, "gap_under_pressure_meV_per_GPa": {"HSE06": 51.3, "DD-r²SCAN": 50.2, "r²SCAN": 49.6, "G₀W₀": 56.8}, "dipole_to_add_per_unit_charge_for_the_conduction_band_in_HSE06_eV": [17.6, 17.6, 5.3, 0.0, 0.0, 0.0]}, "states": [{"charge": 0, "net_spin_μB": 1, "structure_in_HSE06": {"point_group_within_0.04_Å": "1", "in_words": "One La has 3 O at 2.14 to 2.18 Å, 3 O at 2.45 to 2.52 Å, 2 O at 2.77 to 2.78 Å, 4 Al at 2.95 to 3.09 Å and 2 O at 2.97 to 2.98 Å, and lies 0.58 Å from a site of Al, which in the perfect crystal has 6 neighbours at a mean 1.91 Å. One Ca has 3 O at 2.03 to 2.08 Å, 3 O at 2.24 to 2.47 Å and 1 Al at 2.93 Å, and lies 0.46 Å from a site of Al, which in the perfect crystal has 6 neighbours at a mean 1.91 Å. The host's other largest moves are O by 0.63 Å, O by 0.44 Å, O by 0.39 Å and O by 0.38 Å. The largest moments, in μB, are 0.44 on O and 0.38 on O.", "nearest_atoms_Å": ["La -1.17 0.65 -1.03", "Ca 1.17 -0.65 1.03", "O 3.15 -0.77 1.45", "O 0.19 1.15 1.34", "O 0.02 -2.32 1.50", "O -0.33 2.61 -0.75", "O -3.30 0.65 -0.74", "O -0.04 -1.20 -0.78", "O 1.81 0.69 -0.84", "O 0.28 0.66 -3.00", "O -2.04 -0.58 -2.98", "O 1.95 -1.99 -0.89", "O -1.97 2.06 -2.96", "O -1.95 -0.69 1.27", "Al 3.60 -2.02 0.13", "Al 1.22 -0.68 -2.15", "O -2.20 2.13 1.33", "Al 1.22 2.20 0.10", "Al -3.68 -0.66 -2.13", "Al -1.25 3.54 -2.12"]}, "Bader_charges_and_volumes_in_HSE06": "La +2.12 e and 14.7 Å³; Ca +1.53 e and 9.7 Å³; the perfect host's Al +2.59 e and 3.1 Å³; the perfect host's O -1.72 e and 12.0 Å³", "elastic_dipole_eV": {"HSE06": [51.7, 56.2, 30.8, 0.3, -0.5, 3.0], "DD-r²SCAN": [55.4, 60.5, 32.7, 0.4, -0.5, 3.5], "r²SCAN": [52.1, 55.8, 29.9, 0.3, -1.3, 2.2]}, "relaxation_volume_Å3": {"HSE06": 28.4, "DD-r²SCAN": 28.4, "r²SCAN": 28.5}, "slopes_of_the_formation_energy": {"meV_per_%_of_biaxial_strain": {"(0 0 1)": {"HSE06": -930, "DD-r²SCAN": -1002, "r²SCAN": -938}}, "meV_per_%_of_strain_under_uniaxial_stress": {"[1 0 0]": {"HSE06": -296, "DD-r²SCAN": -320, "r²SCAN": -306}, "[0 1 0]": {"HSE06": -307, "DD-r²SCAN": -330, "r²SCAN": -317}, "[1 1 0]": {"HSE06": -376, "DD-r²SCAN": -410, "r²SCAN": -370}}}}, {"charge": -1, "net_spin_μB": 0, "structure_in_HSE06": {"point_group_within_0.1_Å": "1", "in_words": "One La has 3 O at 2.12 to 2.16 Å, 3 O at 2.47 to 2.51 Å, 3 O at 2.81 to 2.92 Å and 3 Al at 2.98 to 3.05 Å, and lies 0.57 Å from a site of Al, which in the perfect crystal has 6 neighbours at a mean 1.91 Å. One Ca has 6 O at 2.05 to 2.33 Å and 3 Al at 2.86 to 2.95 Å, and lies 0.29 Å from a site of Al, which in the perfect crystal has 6 neighbours at a mean 1.91 Å. The host's other largest moves are O by 0.53 Å, O by 0.48 Å, O by 0.44 Å and O by 0.36 Å.", "nearest_atoms_Å": ["La -1.19 0.70 -0.94", "Ca 1.19 -0.70 0.94", "O 3.15 -0.77 1.53", "O 0.04 -2.31 1.58", "O 0.25 1.12 1.45", "O -0.17 -1.14 -0.76", "O -3.32 0.64 -0.65", "O -0.28 2.64 -0.65", "O 1.84 0.71 -0.76", "O 2.07 -1.99 -0.80", "O 0.30 0.66 -2.91", "O -2.04 -0.57 -2.90", "O -1.95 2.08 -2.89", "O -1.95 -0.69 1.38", "Al 3.60 -2.03 0.15", "O -2.17 2.12 1.42", "Al 1.22 -0.72 -1.98", "Al -1.25 -2.19 0.20", "Al -3.67 -0.66 -2.03", "Al -1.22 3.55 -2.03"]}, "Bader_charges_and_volumes_in_HSE06": "La +2.09 e and 14.7 Å³; Ca +1.53 e and 9.6 Å³", "elastic_dipole_eV": {"HSE06": [58.7, 60.6, 25.0, 0.4, -1.4, 1.4], "DD-r²SCAN": [62.8, 64.9, 26.6, 0.5, -1.5, 1.5], "r²SCAN": [58.7, 60.7, 24.5, 0.5, -1.4, 1.4]}, "relaxation_volume_Å3": {"HSE06": 29.4, "DD-r²SCAN": 29.3, "r²SCAN": 29.6}, "relaxation_volume_with_the_Fermi_level_at_the_conduction_band_Å3": {"HSE06": 21.2, "DD-r²SCAN": 21.3, "r²SCAN": 21.7}, "slopes_of_the_formation_energy": {"meV_per_%_of_biaxial_strain": {"(0 0 1)": {"HSE06": -1071, "DD-r²SCAN": -1149, "r²SCAN": -1078}}, "meV_per_%_of_strain_under_uniaxial_stress": {"[1 0 0]": {"HSE06": -363, "DD-r²SCAN": -391, "r²SCAN": -367}, "[0 1 0]": {"HSE06": -365, "DD-r²SCAN": -393, "r²SCAN": -369}, "[1 1 0]": {"HSE06": -400, "DD-r²SCAN": -432, "r²SCAN": -406}}}}], "levels": [{"transition": "(0/-1)", "above_the_valence_band_eV": {"HSE06": 1.55, "DD-r²SCAN": 2.52, "r²SCAN": 0.99}, "growth_of_its_distance_from_the_valence_band_meV_per_GPa": {"HSE06": 6, "DD-r²SCAN": 6, "r²SCAN": 7}, "growth_of_its_distance_from_the_conduction_band_meV_per_GPa": {"HSE06": 45, "DD-r²SCAN": 44, "r²SCAN": 43}}], "agreement_of_the_methods": "Each of the defect's volumes and slopes has 3 methods. Of the 13 that aren't close to zero, they agree on every sign, and their range is a median 7% of the largest size. They agree on the order of the charges' volumes.", "series_in_HSE06": {"hydrostatic_pressure": {"volume_change_%": [-1.5, 0.0, 1.5], "pressure_GPa": [3.99, 0.0, -3.74], "band_gap_eV": [8.369, 8.17, 7.973], "charge_0": {"change_in_formation_energy_meV": [692, 0, -680], "mean_distance_from_La_to_its_3_nearest_O_Å": [2.148, 2.158, 2.167], "mean_distance_from_Ca_to_its_4_nearest_O_Å": [2.095, 2.104, 2.113]}, "charge_-1": {"change_in_formation_energy_meV": [717, 0, -702], "mean_distance_from_La_to_its_3_nearest_O_Å": [2.133, 2.142, 2.15], "mean_distance_from_Ca_to_its_4_nearest_O_Å": [2.105, 2.114, 2.124]}, "(0/-1)_above_the_valence_band_eV": [1.574, 1.549, 1.526]}, "biaxial_strain_on_(0 0 1)": {"strain_%": [-2.0, -1.0, 0.0, 1.0, 2.0], "stress_GPa": [-13.01, -6.29, 0.0, 5.88, 11.37], "volume_change_per_unit_strain": 1.52, "band_gap_eV": [8.594, 8.408, 8.17, 7.843, 7.519], "rise_of_the_valence_top_beyond_its_mean_slope_meV": [222, 88, 0, -2, -6], "charge_0": {"change_in_formation_energy_meV": [1911, 943, 0, -918, -1812], "mean_distance_from_La_to_its_3_nearest_O_Å": [2.131, 2.144, 2.158, 2.172, 2.186], "mean_distance_from_Ca_to_its_4_nearest_O_Å": [2.075, 2.089, 2.104, 2.119, 2.134]}, "charge_-1": {"change_in_formation_energy_meV": [1974, 997, 0, -1055, -2079], "mean_distance_from_La_to_its_3_nearest_O_Å": [2.117, 2.129, 2.142, 2.155, 2.168], "mean_distance_from_Ca_to_its_4_nearest_O_Å": [2.087, 2.101, 2.114, 2.128, 2.143]}, "(0/-1)_above_the_valence_band_eV": [1.612, 1.603, 1.549, 1.412, 1.281]}, "uniaxial_stress_along_[1 0 0]_unless_another_is_named": {"strain_%": [-1.0, 0.0, 1.0], "stress_GPa": [-4.3, 0.0, 4.23], "volume_change_per_unit_strain": 0.53, "band_gap_eV": [8.242, 8.17, 8.053], "rise_of_the_valence_top_beyond_its_mean_slope_meV": [40, 0, 0], "charge_0": {"direction": ["[1 0 0]", null, "[1 1 0]"], "change_in_formation_energy_meV": [294, 0, -376], "mean_distance_from_La_to_its_3_nearest_O_Å": [2.154, 2.158, 2.164], "mean_distance_from_Ca_to_its_4_nearest_O_Å": [2.099, 2.104, 2.109]}, "charge_-1": {"direction": ["[1 0 0]", null, "[1 1 0]"], "change_in_formation_energy_meV": [322, 0, -398], "mean_distance_from_La_to_its_3_nearest_O_Å": [2.138, 2.142, 2.147], "mean_distance_from_Ca_to_its_4_nearest_O_Å": [2.109, 2.114, 2.119]}, "(0/-1)_above_the_valence_band_eV": [1.576, 1.549, 1.527]}}, "run_times": ["HSE06 relaxation and search for lower states of the perfect supercell, in the DFT code (190 atoms): 35 s on one H200.", "HSE06 relaxation and search for lower states, in the DFT code, 2 runs (190 atoms): 27 to 33 s each on one H100.", "HSE06 relaxations and searches for lower states under strain of the perfect supercell, in the DFT code (190 atoms): 43 s on one H100.", "HSE06 relaxations and searches for lower states under strain of the perfect supercell, in the DFT code, 3 runs (190 atoms): 38 to 74 s each on one H200.", "HSE06 relaxations and searches for lower states under strain, in the DFT code, 2 runs (190 atoms): 171 s each on one H100.", "DD-r²SCAN relaxation and search for lower states of the perfect supercell, in the DFT code (190 atoms): 36 s on one H200.", "DD-r²SCAN relaxation and search for lower states, in the DFT code, 2 runs (190 atoms): 45 to 51 s each on one H100.", "r²SCAN relaxation and search for lower states of the perfect supercell, in the DFT code (190 atoms): 118 s on 8 vCPUs (AMD EPYC).", "r²SCAN relaxation and search for lower states, in the DFT code, 2 runs (190 atoms): 151 to 307 s each on 8 vCPUs (AMD EPYC 9755)."]}